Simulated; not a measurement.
{"material": "F-43m BN(110) on P-43n Ag₃PO₄(110)", "family": "junctions of semiconductors and insulators", "design": {"substrate": "Ag3PO4", "film": "BN F-43m", "fit": 1}, "method": "One abrupt interface between two stoichiometric slabs in vacuum, at 0 K, with the film strained to the substrate. Indices are on the axes of each space group's standard setting. Each crystal was relaxed beforehand in r²SCAN+rVV10 in VASP. The learned potential PET-MAD ranked its faces and endings, and with D3 chose the arrangement, and but for magnetic metals and some other magnets set the film's thinning and inner displacements and each slab's far face, which DFT holds as they are. r²SCAN+rVV10 in our DFT code (PAW, 480 eV, dipole correction) relaxed up to 6 Å on each side of the interface, and the same atoms of each slab alone, for up to three pairs of endings. The values are those of the pair with the highest work of separation less the cost of its two cuts, which is the potential's less what the bare slabs gain in DFT. Band edges are those of the unstrained bulk crystals in HSE06, plus any spin–orbit shift from r²SCAN in VASP, lined up by the atoms' potentials in each slab's middle, and followed to the interface along any field there.", "check_against_measurements": {"summary": "The valence offsets were compared with published measurements on 103 pairs, whatever face was measured, and the conduction offsets on 40, many of them derived from measured gaps. They were 0.91 and 0.93 eV off (root mean square). Half of the valence offsets were within 0.38 eV, but 19 missed by over 1 eV, and the worst by 3.9 eV. Sorted afterwards, those with a face that is said to be made neutral by a partly filled plane, or with a warning of a field, did no better than predicting no change, and those with a gap of over 6 eV were about 1.2 eV off. The work and the dipole are unchecked. About a fifth of the library was added after this comparison: most of its magnets, ordered alloys and semimetals, every crystal of over 24 atoms, and those with Pr, Nd or a noble gas.", "properties": {"valence offset": {"bar": "missed, with a mean error in a change of 0.92 eV, against a bar of 0.35 and 1.76 for predicting no change", "least_change_taken_as_resolved": "0.95 eV"}, "conduction offset": {"bar": "missed, with a mean error in a change of 0.70 eV, against a bar of 0.35 and 1.42 for predicting no change", "least_change_taken_as_resolved": "0.95 eV"}}}, "known_limit": "Our DFT code often warns that a k-mesh, which is shifted off Γ, lacks the crystal's symmetry. For 107 bulk crystals with that warning, the HSE06 gaps were within 0.1 eV of VASP's. Its effect on the slabs is untested.", "warnings": ["Nothing tests how far the two crystals would react in time, or whether this interface could be grown. Other faces, endings or oxygen contents can give very different values."], "caution": "Some of these results are doubtful; see the notes after them.", "substrate": {"formula": "Ag3PO4", "space_group": "P-43n", "lattice_lengths_A": [5.982, 5.982, 5.982], "face": "(110)", "cells_in_the_ending": 1, "outer_planes_before_relaxing": "Ag, Ag₂O₂ at 1.0 Å, P₂O₄ at 2.1 Å (the cut goes through a plane of Ag₂, and leaves it partly filled, with Ag)", "on_the_relaxed_bare_face": "each element's outermost atom lies at a depth of 0.0 Å for Ag, 0.2 Å for O and 1.3 Å for P", "hse06_gap_eV": 1.77, "r2scan_rvv10_gap_without_spin_orbit_coupling_eV": 0.56, "spin_orbit_coupling_included": true, "bare_ionisation_energy_eV": 6.36, "bare_electron_affinity_eV": 4.59}, "film": {"formula": "BN", "space_group": "F-43m", "lattice_lengths_A": [3.611, 3.611, 3.611], "face": "(110)", "cells_in_the_ending": 1, "outer_planes_before_relaxing": "BN, BN at 1.3 Å, BN at 2.6 Å", "on_the_relaxed_bare_face": "each element's outermost atom lies at a depth of 0.0 Å for N and 0.2 Å for B", "note": "The lattice lengths are the unstrained crystal's, and the bare levels the strained film's.", "hse06_gap_eV": 5.79, "r2scan_rvv10_gap_without_spin_orbit_coupling_eV": 4.96, "spin_orbit_coupling_included": false, "bare_ionisation_energy_eV": 7.84, "bare_electron_affinity_eV": 2.05}, "fit": "6 cells of BN(110) on 1 of Ag₃PO₄(110), with [1-1-1] along [001], in 50.6 Å² and 228 atoms; the film is strained by −4.3% and −4.3% in the plane and +0.9% along its normal", "values": {"valence_offset_eV": -1.14, "conduction_offset_eV": 2.89, "work_of_separation_J_per_m2": 1.11, "shortest_distance_across_A": 1.48, "interface_dipole_eV": 0.34, "alignment": "straddling (type I), with the lower conduction edge in Ag₃PO₄ and the higher valence edge in Ag₃PO₄"}, "standard_errors": {}, "definitions": {"valence_offset_eV": "The film's valence edge less the substrate's.", "conduction_offset_eV": "The film's conduction edge less the substrate's.", "work_of_separation_J_per_m2": "The energy to part the interface into two relaxed slabs, with the film still strained.", "shortest_distance_across_A": "The shortest distance between an atom of the substrate and one of the film.", "interface_dipole_eV": "How far joining raises the film's levels against the substrate's, from where a common vacuum level puts them."}, "search": ["the learned potential PET-MAD, with D3's dispersion, relaxed 32 placings, and has a work of separation of 1.25 J/m² for this one", "Ag₃PO₄ ends, before relaxing and in one cell of its face, in Ag, Ag₂O₂ at 1.0 Å, P₂O₄ at 2.1 Å (the cut goes through a plane of Ag₂, and leaves it partly filled, with Ag)", "BN ends, before relaxing and in one cell of its face, in BN, BN at 1.3 Å, BN at 2.6 Å"], "other_endings": [], "bonding": "shortest distance across 1.48 Å (B–O, the film's atom first); contacts within 1.17 times their covalent radii and 0.7 Å of both atoms' shortest: B–O 2.0 per nm² at 1.48 Å, N–Ag 5.9 per nm² at 2.24–2.40 Å, B–Ag 5.9 per nm² at 2.44–2.67 Å", "structure": {"cell_A": [[5.982, 0.0, 0.0], [0.0, 8.46, 0.0], [0.0, 0.0, 51.84]], "symbols": "Ag O O Ag Ag P P O O O O Ag Ag O O Ag Ag O O Ag Ag P P O O O O Ag Ag O O Ag Ag O O Ag Ag P P O O O O Ag Ag O O Ag Ag O O Ag Ag P P O O O O Ag Ag O O Ag Ag O O Ag Ag P P O O O O Ag Ag O O Ag Ag O O Ag Ag P P O O O O Ag Ag O O Ag B N B N B N B N B N B N B N B N B N B N B N B N B N B N B N B N B N B N B N B N B N B N B N B N B N B N B N B N B N B N B N B N B N B N B N B N B N B N B N B N B N B N B N B N B N B N B N B N B N B N B N B N B N B N B N B N B N B N B N B N B N B N B N B N B N B N", "substrate_atoms": 96, "positions_from_the_learned_potential_A": [[5.54, 6.86, 6.6], [4.98, 4.51, 6.88], [1.56, 8.36, 6.82], [5.74, 1.02, 7.37], [3.03, 3.54, 7.26], [5.96, 4.26, 8.05], [2.69, 8.44, 7.85], [3.57, 7.17, 7.83], [3.6, 1.22, 7.6], [0.92, 3.06, 7.78], [0.85, 5.51, 8.3], [3.13, 5.5, 9.26], [5.92, 7.22, 9.38], [5.11, 3.98, 9.34], [2.06, 0.13, 9.28], [4.88, 1.98, 10.08], [1.93, 2.2, 10.06], [5.07, 8.46, 11.03], [2.11, 4.24, 11.01], [5.95, 5.13, 11.3], [2.92, 7.51, 11.22], [0.0, 0.0, 12.29], [2.99, 4.23, 12.29], [3.88, 2.97, 12.29], [3.88, 5.49, 12.29], [0.89, 7.2, 12.29], [0.89, 1.26, 12.29], [2.99, 1.06, 13.35], [0.0, 3.17, 13.35], [5.09, 0.0, 13.56], [2.1, 4.23, 13.56], [4.49, 6.34, 14.41], [1.5, 6.34, 14.41], [5.09, 4.23, 15.26], [2.1, 0.0, 15.26], [0.0, 1.06, 15.47], [2.99, 3.17, 15.47], [0.0, 4.23, 16.52], [2.99, 0.0, 16.52], [3.88, 7.2, 16.52], [3.88, 1.26, 16.52], [0.89, 2.97, 16.52], [0.89, 5.49, 16.52], [2.99, 5.29, 17.58], [0.0, 7.4, 17.58], [5.09, 4.23, 17.79], [2.1, 0.0, 17.79], [4.49, 2.11, 18.64], [1.5, 2.11, 18.64], [5.09, 0.0, 19.49], [2.1, 4.23, 19.49], [0.0, 5.29, 19.7], [2.99, 7.4, 19.7], [0.0, 0.0, 20.75], [2.99, 4.23, 20.75], [3.88, 2.97, 20.75], [3.88, 5.49, 20.75], [0.89, 7.2, 20.75], [0.89, 1.26, 20.75], [2.99, 1.06, 21.81], [0.0, 3.17, 21.81], [5.09, 0.0, 22.02], [2.1, 4.23, 22.02], [4.49, 6.34, 22.87], [1.5, 6.34, 22.87], [5.09, 4.23, 23.72], [2.1, 0.0, 23.72], [0.0, 1.06, 23.93], [2.99, 3.17, 23.93], [0.0, 4.23, 24.98], [2.99, 0.0, 24.98], [3.88, 7.2, 24.98], [3.88, 1.26, 24.98], [0.89, 2.97, 24.98], [0.89, 5.49, 24.98], [2.9, 5.16, 26.12], [5.93, 7.42, 26.02], [5.08, 4.27, 26.24], [2.08, 0.01, 26.23], [3.9, 2.4, 27.01], [1.13, 2.0, 27.19], [5.22, 0.56, 27.66], [1.35, 3.58, 28.87], [5.6, 5.1, 28.48], [2.97, 7.54, 28.1], [5.68, 8.41, 29.01], [2.74, 3.95, 29.39], [3.7, 2.74, 29.32], [3.31, 5.13, 28.59], [0.59, 7.18, 28.6], [0.55, 0.95, 29.79], [2.74, 0.79, 30.5], [5.57, 3.01, 30.59], [4.48, 7.87, 29.81], [2.64, 4.42, 30.89], [1.47, 6.48, 30.46], [0.17, 5.15, 45.0], [0.78, 3.9, 45.24], [0.27, 3.18, 43.94], [4.76, 3.19, 43.92], [4.26, 2.48, 42.6], [0.76, 3.88, 42.62], [0.27, 3.19, 41.33], [4.75, 3.18, 41.33], [0.27, 5.3, 40.04], [0.77, 3.88, 40.04], [0.27, 3.19, 38.75], [4.75, 3.18, 38.75], [4.26, 2.48, 37.46], [0.77, 3.88, 37.46], [0.27, 3.19, 36.18], [4.75, 3.18, 36.18], [4.26, 2.49, 34.91], [0.77, 3.88, 34.88], [0.28, 3.19, 33.57], [4.75, 3.19, 33.59], [4.17, 2.35, 32.49], [0.74, 3.88, 32.28], [0.17, 0.92, 45.0], [0.78, 8.13, 45.24], [0.27, 7.41, 43.94], [4.76, 7.42, 43.92], [4.26, 6.71, 42.6], [0.76, 8.11, 42.62], [0.27, 7.42, 41.33], [4.75, 7.41, 41.33], [0.27, 1.07, 40.04], [0.77, 8.11, 40.04], [0.27, 7.42, 38.75], [4.75, 7.41, 38.75], [4.26, 6.71, 37.46], [0.77, 8.11, 37.46], [0.27, 7.42, 36.18], [4.75, 7.41, 36.18], [4.26, 6.7, 34.91], [0.76, 8.11, 34.9], [0.28, 7.41, 33.6], [4.76, 7.42, 33.6], [4.17, 6.59, 32.51], [0.78, 8.12, 32.32], [2.16, 3.74, 45.0], [2.77, 2.49, 45.24], [2.27, 1.78, 43.94], [0.77, 1.78, 43.92], [0.27, 1.07, 42.6], [2.76, 2.47, 42.62], [2.27, 1.78, 41.33], [0.77, 1.77, 41.33], [2.27, 3.89, 40.04], [2.76, 2.47, 40.04], [2.27, 1.78, 38.75], [0.77, 1.77, 38.75], [0.27, 1.07, 37.46], [2.76, 2.47, 37.46], [2.27, 1.78, 36.18], [0.77, 1.77, 36.18], [0.28, 1.07, 34.91], [2.76, 2.48, 34.89], [2.27, 1.8, 33.58], [0.77, 1.78, 33.59], [0.16, 0.92, 32.52], [2.77, 2.43, 32.28], [2.16, 7.97, 45.0], [2.77, 6.72, 45.24], [2.27, 6.0, 43.94], [0.77, 6.01, 43.92], [0.27, 5.3, 42.6], [2.76, 6.7, 42.62], [2.27, 6.01, 41.33], [0.77, 6.0, 41.33], [2.27, 8.12, 40.04], [2.76, 6.7, 40.04], [2.27, 6.01, 38.75], [0.77, 6.0, 38.75], [0.27, 5.3, 37.46], [2.76, 6.7, 37.46], [2.27, 6.01, 36.18], [0.77, 6.0, 36.18], [0.27, 5.3, 34.91], [2.76, 6.7, 34.89], [2.27, 5.99, 33.58], [0.78, 6.0, 33.59], [0.17, 5.17, 32.51], [2.78, 6.77, 32.29], [4.15, 2.33, 45.0], [4.76, 1.08, 45.24], [4.26, 0.37, 43.94], [2.77, 0.37, 43.92], [2.27, 8.12, 42.6], [4.75, 1.06, 42.62], [4.26, 0.37, 41.33], [2.76, 0.36, 41.33], [4.26, 2.48, 40.04], [4.75, 1.06, 40.04], [4.26, 0.37, 38.75], [2.76, 0.36, 38.75], [2.27, 8.12, 37.46], [4.75, 1.06, 37.46], [4.26, 0.37, 36.18], [2.76, 0.36, 36.18], [2.27, 8.12, 34.92], [4.76, 1.07, 34.9], [4.26, 0.37, 33.6], [2.77, 0.38, 33.63], [2.19, 8.04, 32.54], [4.76, 1.06, 32.31], [4.15, 6.56, 45.0], [4.76, 5.31, 45.24], [4.26, 4.59, 43.94], [2.77, 4.6, 43.92], [2.27, 3.89, 42.6], [4.75, 5.29, 42.62], [4.26, 4.6, 41.33], [2.76, 4.59, 41.33], [4.26, 6.71, 40.04], [4.75, 5.29, 40.04], [4.26, 4.6, 38.75], [2.76, 4.59, 38.75], [2.27, 3.89, 37.46], [4.75, 5.29, 37.46], [4.26, 4.6, 36.18], [2.76, 4.59, 36.18], [2.27, 3.9, 34.87], [4.75, 5.29, 34.88], [4.25, 4.6, 33.56], [2.76, 4.59, 33.54], [2.22, 3.8, 32.16], [4.78, 5.34, 32.27]], "relaxed_positions_A": [[5.54, 6.86, 6.6], [4.98, 4.51, 6.88], [1.56, 8.36, 6.82], [5.74, 1.02, 7.37], [3.03, 3.54, 7.26], [5.96, 4.26, 8.05], [2.69, 8.44, 7.85], [3.57, 7.17, 7.83], [3.6, 1.22, 7.6], [0.92, 3.06, 7.78], [0.85, 5.51, 8.3], [3.13, 5.5, 9.26], [5.92, 7.22, 9.38], [5.11, 3.98, 9.34], [2.06, 0.13, 9.28], [4.88, 1.98, 10.08], [1.93, 2.2, 10.06], [5.07, 8.46, 11.03], [2.11, 4.24, 11.01], [5.95, 5.13, 11.3], [2.92, 7.51, 11.22], [0.0, 0.0, 12.29], [2.99, 4.23, 12.29], [3.88, 2.97, 12.29], [3.88, 5.49, 12.29], [0.89, 7.2, 12.29], [0.89, 1.26, 12.29], [2.99, 1.06, 13.35], [0.0, 3.17, 13.35], [5.09, 0.0, 13.56], [2.1, 4.23, 13.56], [4.49, 6.34, 14.41], [1.5, 6.34, 14.41], [5.09, 4.23, 15.26], [2.1, 0.0, 15.26], [0.0, 1.06, 15.47], [2.99, 3.17, 15.47], [0.0, 4.23, 16.52], [2.99, 0.0, 16.52], [3.88, 7.2, 16.52], [3.88, 1.26, 16.52], [0.89, 2.97, 16.52], [0.89, 5.49, 16.52], [2.99, 5.29, 17.58], [0.0, 7.4, 17.58], [5.09, 4.23, 17.79], [2.1, 0.0, 17.79], [4.49, 2.11, 18.64], [1.5, 2.11, 18.64], [5.09, 0.0, 19.49], [2.1, 4.23, 19.49], [0.0, 5.29, 19.7], [2.99, 7.4, 19.7], [0.0, 0.0, 20.75], [2.99, 4.23, 20.75], [3.88, 2.97, 20.75], [3.88, 5.49, 20.75], [0.89, 7.2, 20.75], [0.89, 1.26, 20.75], [2.99, 1.06, 21.81], [0.0, 3.17, 21.81], [5.09, 0.0, 22.02], [2.1, 4.23, 22.02], [4.49, 6.34, 22.87], [1.5, 6.34, 22.87], [5.09, 4.23, 23.72], [2.1, 0.0, 23.72], [0.0, 1.06, 23.93], [2.99, 3.17, 23.93], [0.0, 4.23, 24.98], [2.99, 0.0, 24.98], [3.88, 7.2, 24.98], [3.88, 1.26, 24.98], [0.89, 2.97, 24.98], [0.89, 5.49, 24.98], [2.9, 5.17, 26.1], [5.94, 7.4, 26.02], [5.08, 4.27, 26.24], [2.08, 0.01, 26.24], [3.95, 2.37, 27.01], [1.16, 2.04, 27.18], [5.29, 0.57, 27.65], [1.36, 3.59, 28.87], [5.65, 5.18, 28.35], [3.01, 7.51, 28.05], [5.7, 8.44, 29.02], [2.76, 3.96, 29.38], [3.71, 2.74, 29.32], [3.33, 5.13, 28.59], [0.62, 7.2, 28.66], [0.54, 0.99, 29.82], [2.77, 0.84, 30.51], [5.61, 3.08, 30.54], [4.47, 7.91, 29.79], [2.66, 4.42, 30.89], [1.63, 6.53, 30.43], [0.2, 5.15, 45.03], [0.81, 3.9, 45.28], [0.31, 3.19, 43.98], [4.79, 3.19, 43.96], [4.3, 2.49, 42.64], [0.8, 3.89, 42.66], [0.31, 3.19, 41.37], [4.79, 3.18, 41.37], [0.31, 5.31, 40.08], [0.8, 3.89, 40.08], [0.31, 3.19, 38.79], [4.79, 3.18, 38.79], [4.3, 2.49, 37.5], [0.8, 3.89, 37.5], [0.31, 3.19, 36.21], [4.79, 3.18, 36.21], [4.29, 2.49, 34.94], [0.8, 3.89, 34.91], [0.3, 3.19, 33.6], [4.78, 3.18, 33.62], [4.21, 2.35, 32.5], [0.77, 3.88, 32.3], [0.2, 0.92, 45.03], [0.81, 8.13, 45.28], [0.31, 7.42, 43.98], [4.79, 7.42, 43.96], [4.3, 6.72, 42.64], [0.8, 8.12, 42.66], [0.31, 7.42, 41.37], [4.79, 7.41, 41.37], [0.31, 1.08, 40.08], [0.8, 8.12, 40.08], [0.31, 7.42, 38.79], [4.79, 7.41, 38.79], [4.3, 6.72, 37.5], [0.8, 8.12, 37.5], [0.31, 7.42, 36.21], [4.79, 7.41, 36.21], [4.3, 6.71, 34.94], [0.8, 8.12, 34.93], [0.31, 7.41, 33.62], [4.8, 7.42, 33.63], [4.22, 6.6, 32.52], [0.81, 8.12, 32.35], [2.19, 3.74, 45.03], [2.8, 2.49, 45.28], [2.3, 1.78, 43.98], [0.81, 1.78, 43.96], [0.31, 1.08, 42.64], [2.79, 2.48, 42.66], [2.3, 1.78, 41.37], [0.8, 1.77, 41.37], [2.3, 3.9, 40.08], [2.79, 2.48, 40.08], [2.3, 1.78, 38.79], [0.8, 1.77, 38.79], [0.31, 1.08, 37.5], [2.79, 2.48, 37.5], [2.3, 1.78, 36.21], [0.8, 1.77, 36.21], [0.31, 1.08, 34.94], [2.79, 2.49, 34.92], [2.3, 1.8, 33.6], [0.8, 1.78, 33.61], [0.2, 0.92, 32.54], [2.8, 2.44, 32.3], [2.19, 7.97, 45.03], [2.8, 6.72, 45.28], [2.3, 6.01, 43.98], [0.81, 6.01, 43.96], [0.31, 5.31, 42.64], [2.79, 6.71, 42.66], [2.3, 6.01, 41.37], [0.8, 6.0, 41.37], [2.3, 8.13, 40.08], [2.79, 6.71, 40.08], [2.3, 6.01, 38.79], [0.8, 6.0, 38.79], [0.31, 5.31, 37.5], [2.79, 6.71, 37.5], [2.3, 6.01, 36.21], [0.8, 6.0, 36.21], [0.3, 5.3, 34.94], [2.8, 6.7, 34.92], [2.31, 5.99, 33.6], [0.81, 6.0, 33.62], [0.21, 5.18, 32.53], [2.82, 6.77, 32.32], [4.19, 2.33, 45.03], [4.8, 1.08, 45.28], [4.3, 0.37, 43.98], [2.8, 0.37, 43.96], [2.3, 8.13, 42.64], [4.79, 1.07, 42.66], [4.3, 0.37, 41.37], [2.79, 0.36, 41.37], [4.3, 2.49, 40.08], [4.79, 1.07, 40.08], [4.3, 0.37, 38.79], [2.79, 0.36, 38.79], [2.3, 8.13, 37.5], [4.79, 1.07, 37.5], [4.3, 0.37, 36.21], [2.79, 0.36, 36.21], [2.3, 8.12, 34.95], [4.79, 1.07, 34.93], [4.29, 0.37, 33.63], [2.8, 0.38, 33.66], [2.23, 8.05, 32.54], [4.79, 1.06, 32.34], [4.19, 6.56, 45.03], [4.8, 5.31, 45.28], [4.3, 4.6, 43.98], [2.8, 4.6, 43.96], [2.3, 3.9, 42.64], [4.79, 5.3, 42.66], [4.3, 4.6, 41.37], [2.79, 4.59, 41.37], [4.3, 6.72, 40.08], [4.79, 5.3, 40.08], [4.3, 4.6, 38.79], [2.79, 4.59, 38.79], [2.3, 3.9, 37.5], [4.79, 5.3, 37.5], [4.3, 4.6, 36.21], [2.79, 4.59, 36.21], [2.3, 3.9, 34.89], [4.78, 5.3, 34.92], [4.28, 4.59, 33.58], [2.79, 4.59, 33.56], [2.26, 3.81, 32.18], [4.81, 5.34, 32.29]], "largest_force_eV_per_A": 0.198}, "notes_on_the_results": {"warnings": ["Ag₃PO₄'s bare levels, and so the dipole, are those of its partly filled plane, and may be far from a real surface's. So may the line-up, where the crystals hardly bond.", "The joined cell has rearranged, moving an atom of O in Ag₃PO₄ by 1.3 Å, and another search could end elsewhere.", "Alone, the slab of Ag₃PO₄ has rearranged, moving an atom of Ag by 1.4 Å. Its bare levels are that slab's, and the work is measured against it."]}, "run_times": ["structure search with the learned potential PET-MAD and D3 (228 atoms): 571 s on 16 vCPUs (Intel Xeon).", "r²SCAN+rVV10 potentials and edges of a bulk crystal in our DFT code, 2 runs (2 to 16 atoms): 5 to 12 s each on 16 vCPUs (AMD EPYC, Intel Xeon).", "HSE06 band edges of a bulk crystal in our DFT code, 2 runs (2 to 16 atoms): 6 to 15 s each on 16 vCPUs (AMD EPYC).", "r²SCAN+rVV10 relaxation of a slab in our DFT code, 3 runs (96 to 228 atoms): 125 to 1,437 s each on 16 vCPUs (AMD EPYC).", "r²SCAN+rVV10 single point of a slab in our DFT code, 3 runs (96 to 228 atoms): 56 to 351 s each on 16 vCPUs (AMD EPYC, Intel Xeon)."]}